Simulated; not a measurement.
{"capacitor": "A film of wurtzite Al₀.₆₇Sc₀.₃₃N (0001), 8 cation planes thick, at the polar bulk's lattice, between Au(111) electrodes", "model": "It's a periodic stack at 0 K, which starts as one domain with abrupt, coherent interfaces, though the search may move their outermost anions. One slab of the electrode joins the film's top to the next image's bottom, which shorts the capacitor. The cell's area is 27.6 Å², each plane has 3 of the film's cations, and the electrodes are strained onto it. The alloy is one ordered arrangement, with the same composition in every layer, and its rarer cations in zigzag chains of neighbours across the film, so its gap can differ from a random alloy's. Unless a change is named, the film starts stoichiometric, in whole bilayers. Polarisation is counted from the flat, layered form's, so it points to the metal-polar face.", "method": "Plane-wave PAW DFT in VASP 6.6.1 at 520 eV, with 6 irreducible k-points, Gaussian smearing of 0.15 eV and no spin. For each face the learned potential PET-MAD proposed structures, from a basin-hopping search of the registry and the outermost atoms' places, at one orientation of the electrode. Where it found several low ones, they were ranked by three DFT steps each, in a film of 6 cation planes whose middle was held as in the bulk. The whole stack's atoms and its third cell vector were then relaxed in r²SCAN+rVV10, with PET-MAD proposing the steps. Every other method is a single point on that structure. A barrier is the distance from the Fermi level to the film's band edge, extrapolated to its outermost cations along the straight line of the electrostatic potential at its middle's atoms, whose slope is the field. In a polar (001) fluorite that line is fitted with a tail from each face, which falls to 31% a plane, so its field is the one that the middle would have without the faces' distortions. r²SCAN+rVV10's edges are those of a crystal that repeats the film's middle, on a Γ-centred mesh and without spin–orbit coupling. Each other method's edges are those, moved by its difference from r²SCAN+rVV10 in the bulk. r²SCAN+rVV10, PBEsol, LDA and RPBE, whose gaps are too small, are each self-consistent in the whole stack, as is TASK, whose gap is wider. The values with HSE06's edges keep r²SCAN+rVV10's potential and Fermi level in the stack. Here HSE06 is also self-consistent in the whole stack, electrode included, on a coarser mesh of 2 irreducible k-points. Its difference from r²SCAN+rVV10 on that mesh is added to r²SCAN+rVV10's values on the usual one. A hybrid isn't reliable in metals, so neither HSE06 value is a reference for the other. As a second code, Quantum ESPRESSO 7.5 repeats PBEsol on the same structure and k-points, with PseudoDojo's norm-conserving pseudopotentials at 84 Ry.", "known_errors": "These ideal interfaces miss our marks against measured ones, which are rough, oxidised and full of defects. Our 52 barriers with HSE06's edges are a mean of 0.6 eV (28%) off, counting three that we couldn't calculate as wholly wrong, and their changes between electrodes 0.47 eV (94%), with 71% of signs right. In GaN the Fermi level always came out too near the valence band, by up to 1.2 eV. In our own tests, HSE06 in the whole stack differed from its edges alone by a mean of 0.15 eV, and by up to 0.7 (25%). An electrode twice as thick moved two stacks' barriers by up to 0.07 eV (3%), and Quantum ESPRESSO matched VASP's PBEsol barriers to a mean of 0.01 eV (under 1%). Faces of nearly the same energy can have very different barriers, and the search can miss a lower one. Between HfO₂, Hf₀.₅Zr₀.₅O₂ and ZrO₂ on one electrode, beyond the usual shift between those films, 30% of the barriers differed by over 0.25 eV (14% of their mean), and the worst by 2.5 eV, which can reverse the change on switching. So such a difference may come from the face that was found, and not from the film or electrode.", "numerical_checks": "The relaxation took 13 DFT points, and left a largest force of 0.028 eV/Å. A single point with spin ended with no moment over 0.05 µB. A finer k-mesh moves PBEsol's barriers by up to 0.043 eV (1.6% of its gap), and the voltage across the film from -0.618 to -0.651 V (by 5%).", "the_film's_bulk": {"lattice": "stress-free", "atoms_in_its_cell": 12, "that_cell's_r²SCAN+rVV10_edges_A": [5.636, 5.657, 4.96], "angles_deg": [90.0, 90.0, 119.9], "gaps_eV": {"r²SCAN+rVV10": 3.28, "PBEsol": 2.8, "LDA": 2.75, "RPBE": 2.94, "TASK": 3.93, "HSE06": 4.2}, "the_polar_phase's_r²SCAN+rVV10_polarisation_across_the_film_uC_per_cm2": 106.3, "its_PBEsol_optical_permittivity": 5.7}, "the_electrodes": {"crystal": "fcc Au", "face": "Au(111)", "r²SCAN+rVV10_bulk_a_b_c_A": [4.112, 4.112, 4.112], "principal_strains_to_fit_the_film_percent": [-2.6, -3.1], "atomic_planes": 5, "atoms_in_its_first_plane": {"Au": 4}}, "outcome_polarised_upwards": "It stays polar, with 95% of the bulk's polarisation across its middle.", "barriers_at_the_bottom_and_top_eV": {"HSE06's edges on r²SCAN+rVV10's line-up": {"for_electrons": [2.48, 1.76], "for_holes": [1.5, 2.23]}, "r²SCAN+rVV10": {"for_electrons": [2.14, 1.42], "for_holes": [0.93, 1.65]}, "PBEsol": {"for_electrons": [1.78, 1.16], "for_holes": [0.8, 1.42]}, "LDA": {"for_electrons": [1.75, 1.11], "for_holes": [0.78, 1.42]}, "RPBE": {"for_electrons": [1.9, 1.24], "for_holes": [0.83, 1.49]}, "TASK": {"for_electrons": [2.68, 1.83], "for_holes": [1.03, 1.89]}, "HSE06 in the whole stack": {"for_electrons": [2.74, 1.94], "for_holes": [1.24, 2.04]}, "PBEsol in Quantum ESPRESSO": {"for_electrons": [1.8, 1.18], "for_holes": [0.8, 1.41]}}, "upward_field_in_the_film_MV_per_cm": {"r²SCAN+rVV10": -4.2, "PBEsol": -3.6, "LDA": -3.7, "RPBE": -3.8, "TASK": -5.0, "HSE06 in the whole stack": -4.6, "PBEsol in Quantum ESPRESSO": -3.6}, "barriers_on_the_coarser_mesh_eV": {"r²SCAN+rVV10": {"for_electrons": [2.24, 1.59], "for_holes": [0.83, 1.48]}, "HSE06": {"for_electrons": [2.84, 2.11], "for_holes": [1.14, 1.87]}}, "notes_on_the_results": {"doubts": ["In this stack, the bottom electrode's plane 1, counted from the film, slid over the next by 0.4 Å, out of its crystal's stacking."]}, "run_times": ["search for an interface's structure with the learned potential PET-MAD, 2 runs (44 atoms): 162 to 201 s each on 32 vCPUs (Intel Xeon).", "first relaxation of a capacitor with the learned potential PET-MAD, 3 runs (56 to 68 atoms): 10 to 14 s each on 8 vCPUs (AMD EPYC).", "PBEsol single points of a capacitor, and of a crystal that repeats its film's middle, in Quantum ESPRESSO (68 atoms): 1,305 s on 32 vCPUs (Intel Xeon)."]}